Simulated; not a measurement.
{"property": "local vibrational modes of a defect", "host": "Hf₀.₅Zr₀.₅O₂ in hafnia's polar orthorhombic form, with Hf and Zr in alternate (001) planes", "formula": "HfZrO4", "defect": "Mg on a site of Hf", "symbol": "Mg_Hf", "charge": "-2", "space_group_of_the_host": "Pc", "series": ["Local modes of an atom on a site of Hf in Hf₀.₅Zr₀.₅O₂ in hafnia's polar orthorhombic form, with Hf and Zr in alternate (001) planes", "Local modes of Mg_Hf in Hf₀.₅Zr₀.₅O₂ in hafnia's polar orthorhombic form, with Hf and Zr in alternate (001) planes, by charge", "Local modes of Mg_Hf(-2) across hosts"], "method": "Every value is calculated by DFT, and not measured, in the plane-wave PAW program VASP 6.6.1, and is in the meta-GGA r²SCAN unless it's under another method's name. The cell has 96 sites, on the lattice of r²SCAN in our DFT code, with one mean-value k-point, a cutoff of 500 eV and the PAW files Hf_sv_GW, Mg, O_GW_new and Zr_sv_GW. Its charge has a uniform background, and its forces no correction for that. Each run began with a rough one in PBEsol, from neutral atoms, whose mismatch in charge can set off a BRMIX warning there. The form and spin that it starts from were the lowest at this charge in HSE06, in a search of many sites, shapes and spins in our DFT code, on an earlier build, in which this charge is stable for some Fermi levels. That leaves out states whose carrier spreads into the host's bands. Such a search misses a lower form in about 4% of cases. r²SCAN relaxed that start, and moved the light atom (Mg#1) by ±0.02 Å along three axes. The other force constants began as the perfect supercell's in r²SCAN, with guessed springs for new bonds. Those that a local mode needs were then calculated, by further moves along it, until at least 95% of it lay along calculated moves. That analysis is by our own code. To compare methods, the screened hybrid HSE06 and the GGAs PBEsol and RPBE were each set to relax the defect in that cell, and to move one light atom there along its stiffest axis. All keep that one lattice. Each method's own would change its values. There is no dispersion term, spin–orbit coupling, temperature or zero-point expansion of the lattice.", "lab_check": "For modes of heavier atoms, r²SCAN passed a check against 45 measured lines in semiconductors, with none in an oxide. It found no mode for one. Its harmonic values of the rest were 2.0% off on average and 9% at worst, and its changes between defects in one host were 8% off, with the right sign in 269 of the 270 that were over 3%. HSE06 was about 2% off, and PBEsol and RPBE 3 to 4% too low. Over both H and heavier atoms, 45 isotope shifts were 4.6% off. Most of the measured lines were read in abstracts, reviews and tables, and no mode in a gap of the host's bands was among them.", "known_error": "In 95 defects in oxides, nitrides and other crystals with wide gaps, a cell of about twice this size changed local modes by 0.5% on average and 2.6% at most, but for one that relaxed otherwise. A 2×2×2 k-mesh changed those of about 120 defects by 0.2% on average and 3% at most. Harder PAW files at 950 eV changed 115 defects' modes by 0.5% on average and 7% at most. Moving every atom changed three defects' by at most 0.2%. A mode near a band's edge can count as local in one cell and not in another, and one can be missed if it's weakly localised, above all in a gap, or if it lies mostly on a displaced neighbour. Under 1,000 cm⁻¹ HSE06's values, which come from its forces, are now and then rough. ", "definitions": "A local mode here lies outside the perfect crystal's phonon bands (over 1% above their top, or in a gap and 2.5% clear of them), and has at least 30% of its kinetic energy on the light atoms and their neighbours. The defect's other atoms may have modes of their own, which are given apart, and only where they were calculated and lie over 2% above the bands. The point group is that of the atoms within about 3 Å of the defect, to 0.05 Å. Modes that it makes degenerate are given as one, at their mean, since the cell's shape and its k-points can split them, and can lower the point group too. Wavenumbers are harmonic unless they're called anharmonic, and are for each element's commonest isotope. Whether a mode shows in infrared absorption or Raman scattering isn't calculated. A light atom's force constants and own wavenumbers are with every other atom held, along its three principal axes, and aren't lines of a spectrum. Its quartiles are those of the wavenumbers among which its kinetic energy along that axis is shared once all atoms move. Inside the host's bands these are rough, since they rest mostly on the perfect crystal's force constants, and are no sharp lines. A small v is a vacancy.", "structure_in_r²SCAN": {"shape": "One Mg lies on a 7-fold site of Hf, with 7 O at 2.06 to 2.49 Å.", "point_group": "C1", "atoms_Å": {"Mg#1": "0.000 0.000 0.000", "O#2": "-0.960 -1.623 -0.830", "O#3": "0.497 -0.938 1.835", "O#4": "-1.455 1.042 1.147", "O#5": "1.704 -0.988 -0.859", "O#6": "1.220 1.454 1.196", "O#7": "1.067 1.483 -1.377", "O#8": "-1.689 1.149 -1.431"}, "largest_force_left_eV/Å": 0.007}, "electrons_in_r²SCAN": {"net_spin_μB": 0, "least_gap_within_one_spin_at_the_k_point_eV": 4.56, "energies_of_other_net_spins_above_it_unrelaxed_eV": {"2 μB": 4.61}}, "top_of_the_host's_phonon_bands_in_r²SCAN": "784 cm⁻¹, from the force constants of a perfect cell of 144 sites. Those lack the long-range field of the longest longitudinal optical waves, which may lie higher, or in a gap. Without that field a gap among the optical bands can also close, and a mode in it then isn't listed.", "local_modes": "In r²SCAN none was found about Mg#1, whose motion is shared among the host's own modes, or only weakly localised.", "light_atoms_in_r²SCAN": [{"atom": "Mg#1", "neighbours_Å": {"O#2": 2.06, "O#3": 2.12, "O#4": 2.126, "O#5": 2.149, "O#6": 2.244, "O#7": 2.288, "O#8": 2.494}, "principal_axes": [{"axis": "0.01 0.72 0.70", "force_constant_eV/Å²": 8.62, "own_wavenumber_cm⁻¹": 313, "quartiles_cm⁻¹": [280, 300, 330]}, {"axis": "0.98 0.12 -0.14", "force_constant_eV/Å²": 6.63, "own_wavenumber_cm⁻¹": 274, "quartiles_cm⁻¹": [210, 270, 300]}, {"axis": "-0.18 0.69 -0.70", "force_constant_eV/Å²": 5.59, "own_wavenumber_cm⁻¹": 252, "quartiles_cm⁻¹": [180, 220, 270]}]}], "own_wavenumber_of_Mg#1_along_its_stiffest_axis": {"by_method_cm⁻¹": {"r²SCAN": 313, "HSE06": 305, "PBEsol": 303, "RPBE": 321}, "methods'_range_as_%_of_their_mean": 5.6}, "bonds_by_method_Å": {"mean from Mg#1 to O#2, O#3 and O#4": {"r²SCAN": 2.102, "HSE06": 2.105, "PBEsol": 2.112, "RPBE": 2.112}}, "host_crystal": {"primitive_cell_Å": ["0.0000 5.0511 0.0000", "-0.0077 0.0000 5.0781", "5.2654 0.0000 -0.0080"], "supercell_matrices": {"96 sites": [[0, 0, 2], [1, 2, 0], [-2, 0, 1]]}}, "run_times": ["r²SCAN relaxation, force constants and local modes, in VASP, in the small cell (96 atoms): 2,533 s on 16 vCPUs (Intel Xeon).", "HSE06 relaxation and displacements, in VASP, in the small cell (96 atoms): 5,242 s on 32 vCPUs (AMD EPYC).", "PBEsol relaxation and displacements, in VASP, in the small cell (96 atoms): 1,044 s on 16 vCPUs (AMD EPYC).", "RPBE relaxation and displacements, in VASP, in the small cell (96 atoms): 1,002 s on 16 vCPUs (AMD EPYC).", "r²SCAN single point at another spin, in VASP, in the small cell (96 atoms): 702 s on 16 vCPUs (AMD EPYC)."]}